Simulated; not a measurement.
{"material": "Fd-3m ZnAl₂O₄(100) on Fm-3m MgS(100)", "family": "junctions of semiconductors and insulators", "design": {"substrate": "MgS", "film": "ZnAl2O4", "fit": 1}, "method": "One abrupt interface between two stoichiometric slabs in vacuum, at 0 K, with the film strained to the substrate. Indices are on the axes of each space group's standard setting. Each crystal was relaxed beforehand in r²SCAN+rVV10 in VASP. The learned potential PET-MAD ranked its faces and endings, and with D3 chose the arrangement, and but for magnetic metals and some other magnets set the film's thinning and inner displacements and each slab's far face, which DFT holds as they are. r²SCAN+rVV10 in our DFT code (PAW, 480 eV, dipole correction) relaxed up to 6 Å on each side of the interface, and the same atoms of each slab alone, for up to three pairs of endings. The values are those of the pair with the highest work of separation less the cost of its two cuts, which is the potential's less what the bare slabs gain in DFT. A further search with PET-MAD and D3 then tried ZnAl₂O₄(100) ending in a chessboard of its tetrahedral cations, which needs a doubled cell. Its best pair of endings was relaxed in the same way, with its next if that was within 0.5 J/m², unless the potential put them over 1.5 J/m² behind the first search's best. They're ranked against single points of the first search's leading pair on that build, whose relaxed bare substrate they use where they share it. In that ranking the cuts' costs are from the bare slabs' DFT energies, with the potential's allowance for one face of a slab having relaxed more than the other. Any lead of under 0.4 J/m² then counts as a tie. Band edges are those of the unstrained bulk crystals in HSE06, plus any spin–orbit shift, lined up by the atoms' potentials in each slab's middle, and followed to the interface along any field there. The spin–orbit shifts of ZnAl₂O₄ are from r²SCAN in VASP.", "check_against_measurements": {"summary": "The valence offsets were compared with published measurements on 103 pairs, whatever face was measured, and the conduction offsets on 40, many of them derived from measured gaps. They were 0.91 and 0.93 eV off (root mean square). Half of the valence offsets were within 0.38 eV, but 19 missed by over 1 eV, and the worst by 3.9 eV. Sorted afterwards, those with a face that is said to be made neutral by a partly filled plane, or with a warning of a field, did no better than predicting no change, and those with a gap of over 6 eV were about 1.2 eV off. The work and the dipole are unchecked. About a fifth of the library was added after this comparison: most of its magnets, ordered alloys and semimetals, every crystal of over 24 atoms, and those with Pr, Nd or a noble gas.", "properties": {"valence offset": {"bar": "missed, with a mean error in a change of 0.92 eV, against a bar of 0.35 and 1.76 for predicting no change", "least_change_taken_as_resolved": "0.95 eV"}, "conduction offset": {"bar": "missed, with a mean error in a change of 0.70 eV, against a bar of 0.35 and 1.42 for predicting no change", "least_change_taken_as_resolved": "0.95 eV"}}}, "known_limit": "Our DFT code often warns that a k-mesh, which is shifted off Γ, lacks the crystal's symmetry. For 107 bulk crystals with that warning, the HSE06 gaps were within 0.1 eV of VASP's. Its effect on the slabs is untested.", "warnings": ["Nothing tests how far the two crystals would react in time, or whether this interface could be grown. Other faces, endings or oxygen contents can give very different values."], "caution": "Some of these results are doubtful; see the notes after them.", "substrate": {"formula": "MgS", "space_group": "Fm-3m", "lattice_lengths_A": [5.18, 5.18, 5.18], "face": "(100)", "cells_in_the_ending": 1, "outer_planes_before_relaxing": "MgS, MgS at 2.6 Å", "on_the_relaxed_bare_face": "each element's outermost atom lies at a depth of 0.0 Å for S and 0.2 Å for Mg", "hse06_gap_eV": 3.83, "r2scan_rvv10_gap_without_spin_orbit_coupling_eV": 3.47, "spin_orbit_coupling_included": false, "bare_ionisation_energy_eV": 5.99, "bare_electron_affinity_eV": 2.16}, "film": {"formula": "ZnAl2O4", "space_group": "Fd-3m", "lattice_lengths_A": [8.061, 8.061, 8.061], "face": "(100)", "cells_in_the_ending": 2, "outer_planes_before_relaxing": "Zn, Al₄O₈ at 1.0 Å, Zn₂ at 2.0 Å, Al₄O₈ at 3.0 Å", "on_the_relaxed_bare_face": "each element's outermost atom lies at a depth of 0.0 Å for Zn, 0.3 Å for O and 0.6 Å for Al", "note": "The lattice lengths are the unstrained crystal's, and the bare levels the strained film's.", "hse06_gap_eV": 6.04, "r2scan_rvv10_gap_without_spin_orbit_coupling_eV": 4.78, "spin_orbit_coupling_included": true, "bare_ionisation_energy_eV": 7.43, "bare_electron_affinity_eV": 1.39}, "fit": "2 cells of ZnAl₂O₄(100) on 5 of MgS(100), with [010] along [01-3], in 67.1 Å² and 196 atoms; the film is strained by +1.6% and +1.6% in the plane and −1.6% along its normal", "values": {"valence_offset_eV": -2.04, "conduction_offset_eV": 0.16, "work_of_separation_J_per_m2": null, "shortest_distance_across_A": 2.09, "interface_dipole_eV": null, "alignment": "straddling (type I), with the lower conduction edge in MgS and the higher valence edge in MgS"}, "standard_errors": {"work_of_separation_J_per_m2": null, "valence_offset_eV": 0.06, "conduction_offset_eV": 0.06, "interface_dipole_eV": null, "shortest_distance_across_A": 0.09}, "definitions": {"valence_offset_eV": "The film's valence edge less the substrate's.", "conduction_offset_eV": "The film's conduction edge less the substrate's.", "work_of_separation_J_per_m2": "The energy to part the interface into two relaxed slabs, with the film still strained.", "shortest_distance_across_A": "The shortest distance between an atom of the substrate and one of the film.", "interface_dipole_eV": "How far joining raises the film's levels against the substrate's, from where a common vacuum level puts them.", "standard_errors": "Rough allowances for tied endings, a field in a slab, charge in r²SCAN's bands or a semimetal's gap on the k-mesh. They aren't statistical, and leave out the method's own error."}, "search": ["MgS ends, before relaxing and in one cell of its face, in MgS, MgS at 2.6 Å", "ZnAl₂O₄(100) is made neutral by a partly filled outer plane, and ends, before relaxing and in 2 cells of its face, in Zn, Al₄O₈ at 1.0 Å, Zn₂ at 2.0 Å, Al₄O₈ at 3.0 Å"], "other_endings": null, "bonding": "shortest distance across 2.09 Å (O–Mg, the film's atom first); contacts within 1.17 times their covalent radii and 0.7 Å of both atoms' shortest: O–Mg 6.0 per nm² at 2.09–2.32 Å, Zn–S 1.5 per nm² at 2.17 Å, Al–S 3.0 per nm² at 2.49–2.50 Å", "structure": {"cell_A": [[3.663, 7.326, 0.0], [-7.326, 3.663, 0.0], [0.0, 0.0, 48.0]], "symbols": "Mg S Mg S Mg S Mg S Mg S Mg S Mg S Mg S Mg S Mg S Mg S Mg S Mg S Mg S Mg S Mg S Mg S Mg S Mg S Mg S Mg S Mg S Mg S Mg S Mg S Mg S Mg S Mg S Mg S Mg S Mg S Mg S Mg S Mg S Mg S Zn O O O O Al Al Al Al O O O O Zn Zn O O O O Al Al Al Al O O O O Zn Zn O O O O Al Al Al Al O O O O Zn Zn O O O O Al Al Al Al O O O O Zn Zn O O O O Al Al Al Al O O O O Zn Zn O O O O Al Al Al Al O O O O Zn Zn O O O O Al Al Al Al O O O O Zn Zn O O O O Al Al Al Al O O O O Zn Zn O O O O Al Al Al Al O O O O Zn", "substrate_atoms": 70, "positions_from_the_learned_potential_A": [[-0.0, 7.32, 6.84], [-1.83, 5.49, 6.65], [-1.83, 5.49, 9.27], [-3.66, 7.32, 9.35], [-3.66, 3.66, 11.91], [-1.83, 5.49, 11.91], [-1.83, 5.49, 14.5], [-0.0, 3.66, 14.5], [-3.66, 3.66, 17.09], [-1.83, 5.49, 17.09], [-1.87, 5.48, 19.71], [-3.66, 3.67, 19.63], [-3.65, 3.66, 23.7], [-1.63, 5.48, 22.48], [-3.67, 3.66, 6.84], [-1.83, 9.15, 6.65], [-1.83, 9.16, 9.27], [-3.66, 10.99, 9.35], [-3.66, 7.33, 11.91], [-1.83, 9.16, 11.91], [-1.83, 9.16, 14.5], [-0.0, 7.33, 14.5], [-3.66, 7.33, 17.09], [-1.83, 9.16, 17.09], [-1.8, 9.18, 19.71], [-3.63, 7.34, 19.76], [-3.57, 7.12, 22.47], [-2.02, 9.18, 22.48], [-3.67, 7.32, 6.84], [-5.5, 5.49, 6.65], [-5.49, 5.49, 9.27], [-0.0, 3.66, 9.35], [0.0, 0.0, 11.91], [-5.49, 5.49, 11.91], [-5.49, 5.49, 14.5], [-3.66, 3.66, 14.5], [0.0, 0.0, 17.09], [-5.49, 5.49, 17.09], [-5.39, 5.45, 19.72], [3.65, 7.33, 19.61], [-0.03, 0.1, 22.02], [-5.46, 5.44, 22.3], [3.66, 7.32, 6.84], [1.83, 5.49, 6.65], [1.83, 5.49, 9.27], [-0.0, 7.32, 9.35], [-0.0, 3.66, 11.91], [1.83, 5.49, 11.91], [1.83, 5.49, 14.5], [-3.66, 7.33, 14.5], [-0.0, 3.66, 17.09], [1.83, 5.49, 17.09], [1.83, 5.5, 19.6], [0.02, 3.66, 19.61], [0.04, 3.57, 22.02], [1.84, 5.5, 22.2], [-0.0, 3.66, 6.84], [-1.83, 1.83, 6.65], [-1.83, 1.83, 9.27], [-3.66, 3.66, 9.35], [-0.0, 7.33, 11.91], [-1.83, 1.83, 11.91], [-1.83, 1.83, 14.5], [-0.0, 0.0, 14.5], [-0.0, 7.33, 17.09], [-1.83, 1.83, 17.09], [-1.93, 1.88, 19.72], [-0.02, 7.31, 19.76], [-0.09, 7.55, 22.47], [-1.86, 1.9, 22.3], [-4.57, 6.4, 41.35], [0.25, 4.91, 40.99], [-3.86, 9.64, 40.99], [-5.28, 3.19, 40.99], [-2.06, 4.26, 40.99], [-6.92, 4.03, 40.75], [-0.55, 3.25, 40.75], [-1.26, 5.92, 40.75], [-2.22, 8.8, 40.75], [-2.94, 6.96, 40.92], [-6.2, 5.87, 40.93], [-1.12, 1.46, 40.78], [-0.69, 7.71, 40.78], [1.83, 5.55, 40.08], [-3.64, 3.62, 40.08], [-0.37, 3.04, 38.92], [-1.45, 6.13, 38.92], [-2.24, 8.52, 38.92], [-6.9, 4.31, 38.92], [-5.96, 5.95, 38.83], [-1.4, 1.37, 38.94], [-0.42, 7.8, 38.94], [-3.18, 6.88, 38.83], [1.33, 7.02, 38.83], [-4.97, 7.61, 38.86], [-4.17, 5.22, 38.86], [-3.14, 2.14, 38.83], [-0.91, 4.58, 37.87], [-2.74, 10.08, 37.87], [-3.38, 6.81, 36.99], [-0.27, 7.85, 37.02], [-1.54, 1.32, 37.02], [-5.76, 6.02, 36.99], [-3.19, 2.29, 36.93], [-4.11, 5.03, 36.93], [-5.03, 7.8, 36.93], [1.38, 6.88, 36.93], [0.64, 5.1, 36.83], [-2.45, 4.07, 36.83], [-4.85, 3.27, 36.83], [-4.28, 9.56, 36.83], [-1.82, 7.33, 35.93], [0.01, 1.84, 35.93], [-4.05, 4.87, 35.03], [-5.08, 7.96, 35.03], [1.44, 6.7, 35.03], [-3.25, 2.47, 35.03], [-2.28, 4.13, 34.94], [-5.03, 3.21, 34.94], [-4.11, 9.62, 34.94], [0.47, 5.04, 34.94], [-2.33, 8.88, 34.85], [-1.31, 5.79, 34.85], [-0.5, 3.38, 34.85], [-6.8, 3.96, 34.85], [-4.57, 6.42, 33.95], [0.93, 8.25, 33.95], [0.3, 4.99, 33.05], [-3.94, 9.68, 33.05], [-5.2, 3.15, 33.05], [-2.11, 4.18, 33.05], [-6.86, 4.13, 32.96], [-0.45, 3.21, 32.96], [-1.36, 5.96, 32.96], [-2.28, 8.71, 32.96], [-3.02, 6.93, 32.86], [-6.11, 5.9, 32.86], [-1.19, 1.44, 32.86], [-0.62, 7.73, 32.86], [1.84, 5.5, 31.96], [-3.65, 3.67, 31.96], [-0.39, 3.04, 31.07], [-1.42, 6.13, 31.07], [-2.22, 8.53, 31.07], [-6.91, 4.3, 31.07], [-5.94, 5.96, 30.97], [-1.36, 1.38, 30.97], [-0.45, 7.79, 30.97], [-3.19, 6.87, 30.97], [1.33, 7.05, 30.88], [-4.97, 7.62, 30.88], [-4.17, 5.21, 30.88], [-3.14, 2.12, 30.88], [-0.9, 4.58, 29.98], [-2.74, 10.08, 29.98], [-3.36, 6.83, 29.08], [-0.28, 7.84, 29.08], [-1.54, 1.31, 29.08], [-5.77, 6.02, 29.08], [-3.19, 2.29, 28.99], [-4.11, 5.05, 28.99], [-5.02, 7.79, 28.99], [1.38, 6.88, 28.99], [0.63, 5.11, 28.9], [-2.46, 4.08, 28.91], [-4.84, 3.25, 28.91], [-4.28, 9.55, 28.9], [-1.82, 7.33, 27.99], [0.01, 1.84, 28.05], [-4.05, 4.9, 27.1], [-5.07, 7.97, 27.08], [1.43, 6.69, 27.08], [-3.25, 2.44, 27.1], [-2.33, 4.15, 27.01], [-4.98, 3.19, 27.01], [-4.07, 9.6, 27.04], [0.43, 5.07, 27.04], [-2.29, 8.84, 26.84], [-1.36, 5.82, 26.84], [-0.56, 3.44, 27.07], [-6.75, 3.9, 27.07], [-4.52, 6.44, 25.92], [0.87, 8.22, 25.92], [0.23, 4.9, 25.12], [-3.87, 9.77, 25.12], [-5.15, 3.24, 25.1], [-2.16, 4.09, 25.11], [-6.81, 4.25, 25.29], [-0.5, 3.09, 25.29], [-1.45, 5.94, 24.92], [-2.19, 8.72, 24.91], [-3.06, 7.02, 24.72], [1.12, 2.28, 25.16], [-1.11, 1.39, 25.15], [-0.59, 7.64, 24.71], [1.84, 5.5, 24.38]], "relaxed_positions_A": [[-0.0, 7.32, 6.84], [-1.83, 5.49, 6.65], [-1.83, 5.49, 9.27], [-3.66, 7.32, 9.35], [-3.66, 3.66, 11.91], [-1.83, 5.49, 11.91], [-1.83, 5.49, 14.5], [0.0, 3.66, 14.5], [-3.66, 3.66, 17.09], [-1.83, 5.49, 17.09], [-1.86, 5.48, 19.7], [-3.66, 3.66, 19.63], [-3.65, 3.67, 23.71], [-1.64, 5.48, 22.49], [-3.67, 3.66, 6.84], [-1.83, 9.15, 6.65], [-1.83, 9.16, 9.27], [-3.66, 10.99, 9.35], [-3.66, 7.33, 11.91], [-1.83, 9.16, 11.91], [-1.83, 9.16, 14.5], [0.0, 7.33, 14.5], [-3.66, 7.33, 17.09], [-1.83, 9.16, 17.09], [-1.8, 9.17, 19.7], [-3.64, 7.34, 19.77], [-3.57, 7.12, 22.48], [-2.02, 9.18, 22.49], [-3.67, 7.32, 6.84], [-5.5, 5.49, 6.65], [-5.49, 5.49, 9.27], [-0.0, 3.66, 9.35], [0.0, 0.0, 11.91], [-5.49, 5.49, 11.91], [-5.49, 5.49, 14.5], [-3.66, 3.66, 14.5], [0.0, 0.0, 17.09], [-5.49, 5.49, 17.09], [-5.4, 5.46, 19.72], [3.65, 7.33, 19.62], [-0.03, 0.09, 22.03], [-5.47, 5.44, 22.31], [3.66, 7.32, 6.84], [1.83, 5.49, 6.65], [1.83, 5.49, 9.27], [-0.0, 7.32, 9.35], [0.0, 3.66, 11.91], [1.83, 5.49, 11.91], [1.83, 5.49, 14.5], [-3.66, 7.33, 14.5], [0.0, 3.66, 17.09], [1.83, 5.49, 17.09], [1.83, 5.5, 19.6], [0.02, 3.66, 19.62], [0.04, 3.58, 22.02], [1.83, 5.5, 22.21], [-0.0, 3.66, 6.84], [-1.83, 1.83, 6.65], [-1.83, 1.83, 9.27], [-3.66, 3.66, 9.35], [0.0, 7.33, 11.91], [-1.83, 1.83, 11.91], [-1.83, 1.83, 14.5], [0.0, 0.0, 14.5], [0.0, 7.33, 17.09], [-1.83, 1.83, 17.09], [-1.93, 1.87, 19.72], [-0.02, 7.31, 19.77], [-0.09, 7.54, 22.48], [-1.85, 1.89, 22.31], [-4.57, 6.4, 41.36], [0.25, 4.91, 41.0], [-3.86, 9.64, 41.0], [-5.28, 3.19, 41.0], [-2.07, 4.26, 41.0], [-6.92, 4.03, 40.77], [-0.55, 3.25, 40.77], [-1.26, 5.92, 40.77], [-2.22, 8.8, 40.77], [-2.94, 6.96, 40.94], [-6.2, 5.87, 40.94], [-1.12, 1.46, 40.8], [-0.7, 7.71, 40.8], [1.82, 5.55, 40.1], [-3.64, 3.62, 40.09], [-0.37, 3.04, 38.94], [-1.45, 6.13, 38.94], [-2.24, 8.52, 38.94], [-6.9, 4.31, 38.94], [-5.96, 5.95, 38.85], [-1.4, 1.37, 38.95], [-0.42, 7.8, 38.95], [-3.18, 6.88, 38.85], [1.33, 7.02, 38.84], [-4.97, 7.61, 38.87], [-4.17, 5.22, 38.87], [-3.15, 2.14, 38.84], [-0.91, 4.58, 37.89], [-2.74, 10.08, 37.89], [-3.38, 6.81, 37.0], [-0.28, 7.85, 37.03], [-1.54, 1.32, 37.03], [-5.76, 6.02, 37.0], [-3.2, 2.29, 36.95], [-4.11, 5.03, 36.94], [-5.03, 7.8, 36.94], [1.38, 6.87, 36.95], [0.64, 5.1, 36.84], [-2.45, 4.07, 36.84], [-4.86, 3.27, 36.84], [-4.28, 9.56, 36.84], [-1.82, 7.33, 35.95], [0.01, 1.84, 35.95], [-4.05, 4.87, 35.05], [-5.08, 7.96, 35.05], [1.44, 6.7, 35.05], [-3.25, 2.47, 35.05], [-2.28, 4.13, 34.95], [-5.03, 3.21, 34.95], [-4.11, 9.62, 34.95], [0.47, 5.04, 34.95], [-2.34, 8.88, 34.86], [-1.31, 5.79, 34.86], [-0.5, 3.38, 34.86], [-6.8, 3.96, 34.86], [-4.57, 6.42, 33.96], [0.93, 8.25, 33.96], [0.3, 4.98, 33.07], [-3.94, 9.68, 33.07], [-5.2, 3.15, 33.07], [-2.11, 4.18, 33.07], [-6.86, 4.13, 32.97], [-0.45, 3.21, 32.97], [-1.36, 5.96, 32.97], [-2.28, 8.7, 32.97], [-3.02, 6.93, 32.88], [-6.11, 5.9, 32.88], [-1.19, 1.44, 32.88], [-0.62, 7.73, 32.88], [1.84, 5.5, 31.98], [-3.65, 3.67, 31.98], [-0.39, 3.04, 31.08], [-1.42, 6.13, 31.08], [-2.22, 8.53, 31.08], [-6.92, 4.3, 31.08], [-5.94, 5.96, 30.99], [-1.36, 1.38, 30.99], [-0.45, 7.79, 30.99], [-3.2, 6.87, 30.99], [1.33, 7.04, 30.89], [-4.97, 7.62, 30.89], [-4.17, 5.21, 30.89], [-3.14, 2.12, 30.89], [-0.91, 4.58, 30.0], [-2.74, 10.08, 30.0], [-3.36, 6.82, 29.1], [-0.28, 7.84, 29.1], [-1.54, 1.31, 29.1], [-5.77, 6.02, 29.1], [-3.19, 2.29, 29.0], [-4.11, 5.05, 29.0], [-5.02, 7.79, 29.0], [1.38, 6.88, 29.0], [0.64, 5.11, 28.92], [-2.46, 4.08, 28.92], [-4.84, 3.25, 28.92], [-4.28, 9.55, 28.92], [-1.82, 7.33, 28.0], [0.01, 1.84, 28.06], [-4.06, 4.89, 27.11], [-5.07, 7.97, 27.09], [1.43, 6.69, 27.09], [-3.25, 2.44, 27.11], [-2.33, 4.15, 27.02], [-4.98, 3.19, 27.02], [-4.07, 9.6, 27.05], [0.43, 5.07, 27.05], [-2.29, 8.85, 26.86], [-1.36, 5.81, 26.86], [-0.56, 3.44, 27.08], [-6.75, 3.9, 27.08], [-4.52, 6.44, 25.94], [0.87, 8.22, 25.93], [0.23, 4.9, 25.14], [-3.87, 9.76, 25.14], [-5.14, 3.24, 25.12], [-2.16, 4.1, 25.12], [-6.81, 4.25, 25.29], [-0.5, 3.09, 25.3], [-1.45, 5.94, 24.94], [-2.19, 8.72, 24.94], [-3.05, 7.02, 24.74], [1.13, 2.28, 25.17], [-1.11, 1.39, 25.17], [-0.6, 7.64, 24.74], [1.84, 5.5, 24.38]], "largest_force_eV_per_A": 0.054}, "notes_on_the_results": {"warnings": ["ZnAl₂O₄'s bare levels, and so the dipole, are those of its partly filled plane, and may be far from a real surface's. So may the line-up, where the crystals hardly bond.", "The joined cell has rearranged, moving an atom of Mg in MgS by 1.4 Å, and another search could end elsewhere.", "Another arrangement ties with the reported one, so its values could have come first.", "The comparison with measurements was made on an earlier build than this pair's runs, and wasn't repeated on theirs."], "why_null": "Values of other_endings, work_of_separation_J_per_m2 and interface_dipole_eV that aren't known to be sound are left out."}, "run_times": ["structure search with the learned potential PET-MAD and D3 (196 atoms): 615 s on 16 vCPUs (Intel Xeon).", "r²SCAN+rVV10 potentials and edges of a bulk crystal in our DFT code, 2 runs (2 to 14 atoms): 3 to 7 s each on 16 vCPUs (AMD EPYC).", "HSE06 band edges of a bulk crystal in our DFT code, 2 runs (2 to 14 atoms): 4 to 9 s each on 16 vCPUs (AMD EPYC).", "r²SCAN+rVV10 relaxation of a slab in our DFT code, 5 runs (70 to 196 atoms): 21 to 303 s each on 16 vCPUs (AMD EPYC, Intel Xeon).", "r²SCAN+rVV10 single point of a slab in our DFT code, 5 runs (70 to 196 atoms): 38 to 348 s each on 16 vCPUs (AMD EPYC, Intel Xeon).", "structure search with the learned potential PET-MAD and D3 (196 atoms): 479 s on 16 vCPUs (Intel Xeon).", "r²SCAN+rVV10 single point of a slab in our DFT code, 4 runs (126 to 196 atoms): 75 to 214 s each on 16 vCPUs (AMD EPYC, Intel Xeon).", "r²SCAN+rVV10 single point of a slab in our DFT code (70 atoms): 60 s on 8 vCPUs (Intel Xeon).", "potentials and band edges of a bulk crystal in our DFT code, in r²SCAN+rVV10, 2 runs (2 to 14 atoms): 5 to 7 s each on 16 vCPUs (AMD EPYC, Intel Xeon).", "r²SCAN+rVV10 relaxation of a slab in our DFT code (196 atoms): 99 s on 16 vCPUs (AMD EPYC).", "r²SCAN+rVV10 relaxation of a slab in our DFT code (126 atoms): 76 s on 8 vCPUs (AMD EPYC).", "energies of bare slabs, with their faces cut and relaxed, in the learned potential PET-MAD with D3 (126 atoms): 125 s on 4 vCPUs (Intel Xeon).", "HSE06 band edges of MgS, at listed points and over the zone, in our DFT code (2 atoms): 9 s on 16 vCPUs (AMD EPYC).", "HSE06 band edges of ZnAl₂O₄, at listed points and over the zone, in our DFT code (14 atoms): 14 s on 16 vCPUs (Intel Xeon)."]}